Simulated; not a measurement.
{"material": "R-3 ZnPdF₆(0001) on R-3c AlF₃(0001)", "family": "junctions of semiconductors and insulators", "design": {"substrate": "AlF3", "film": "ZnPdF6", "fit": 1}, "method": "One abrupt interface between two stoichiometric slabs in vacuum, at 0 K, with the film strained to the substrate. Indices are on the axes of each space group's standard setting. Each crystal was relaxed beforehand in r²SCAN+rVV10 in VASP. The learned potential PET-MAD ranked its faces and endings, and with D3 chose the arrangement, and but for magnetic metals and some other magnets set the film's thinning and inner displacements and each slab's far face, which DFT holds as they are. r²SCAN+rVV10 in our DFT code (PAW, 480 eV, dipole correction) relaxed up to 6 Å on each side of the interface, and the same atoms of each slab alone, for up to three pairs of endings. The values are those of the pair with the highest work of separation less the cost of its two cuts, which is the potential's less what the bare slabs gain in DFT. Band edges are those of the unstrained bulk crystals in HSE06, plus any spin–orbit shift from r²SCAN in VASP, lined up by the atoms' potentials in each slab's middle, and followed to the interface along any field there.", "check_against_measurements": {"summary": "The valence offsets were compared with published measurements on 103 pairs, whatever face was measured, and the conduction offsets on 40, many of them derived from measured gaps. They were 0.91 and 0.93 eV off (root mean square). Half of the valence offsets were within 0.38 eV, but 19 missed by over 1 eV, and the worst by 3.9 eV. Sorted afterwards, those with a face that is said to be made neutral by a partly filled plane, or with a warning of a field, did no better than predicting no change, and those with a gap of over 6 eV were about 1.2 eV off. The work and the dipole are unchecked. About a fifth of the library was added after this comparison: most of its magnets, ordered alloys and semimetals, every crystal of over 24 atoms, and those with Pr, Nd or a noble gas.", "properties": {"valence offset": {"bar": "missed, with a mean error in a change of 0.92 eV, against a bar of 0.35 and 1.76 for predicting no change", "least_change_taken_as_resolved": "0.95 eV"}, "conduction offset": {"bar": "missed, with a mean error in a change of 0.70 eV, against a bar of 0.35 and 1.42 for predicting no change", "least_change_taken_as_resolved": "0.95 eV"}}}, "known_limit": "Our DFT code often warns that a k-mesh, which is shifted off Γ, lacks the crystal's symmetry. For 107 bulk crystals with that warning, the HSE06 gaps were within 0.1 eV of VASP's. Its effect on the slabs is untested.", "warnings": ["Nothing tests how far the two crystals would react in time, or whether this interface could be grown. Other faces, endings or oxygen contents can give very different values."], "caution": "Some of these results are doubtful; see the notes after them.", "substrate": {"formula": "AlF3", "space_group": "R-3c", "lattice_lengths_A": [4.795, 4.795, 12.48], "face": "(0001)", "cells_in_the_ending": 2, "outer_planes_before_relaxing": "F, Al at 1.0 Å, F₅ at 2.1 Å", "on_the_relaxed_bare_face": "each element's outermost atom lies at a depth of 0.0 Å for F and 1.6 Å for Al", "hse06_gap_eV": 10.75, "r2scan_rvv10_gap_without_spin_orbit_coupling_eV": 9.22, "spin_orbit_coupling_included": false, "bare_ionisation_energy_eV": 13.36, "bare_electron_affinity_eV": 2.61}, "film": {"formula": "ZnPdF6", "space_group": "R-3", "lattice_lengths_A": [4.864, 4.864, 13.649], "face": "(0001)", "cells_in_the_ending": 2, "outer_planes_before_relaxing": "Zn, F₆ at 1.2 Å, Pd₂ at 2.3 Å", "on_the_relaxed_bare_face": "each element's outermost atom lies at a depth of 0.0 Å for F, 0.9 Å for Zn and 1.2 Å for Pd", "note": "The lattice lengths are the unstrained crystal's, and the bare levels the strained film's.", "hse06_gap_eV": 3.9, "r2scan_rvv10_gap_without_spin_orbit_coupling_eV": 2.19, "spin_orbit_coupling_included": true, "bare_ionisation_energy_eV": 11.53, "bare_electron_affinity_eV": 7.63}, "fit": "2 cells of ZnPdF₆(0001) on 2 of AlF₃(0001), with [11-20] along [11-20], in 39.8 Å² and 136 atoms; the film is strained by −1.4% and −1.4% in the plane and +1.6% along its normal", "values": {"valence_offset_eV": 0.5, "conduction_offset_eV": -6.35, "work_of_separation_J_per_m2": 1.97, "shortest_distance_across_A": 1.84, "interface_dipole_eV": -1.33, "alignment": "straddling (type I), with the lower conduction edge in ZnPdF₆ and the higher valence edge in ZnPdF₆"}, "standard_errors": {}, "definitions": {"valence_offset_eV": "The film's valence edge less the substrate's.", "conduction_offset_eV": "The film's conduction edge less the substrate's.", "work_of_separation_J_per_m2": "The energy to part the interface into two relaxed slabs, with the film still strained.", "shortest_distance_across_A": "The shortest distance between an atom of the substrate and one of the film.", "interface_dipole_eV": "How far joining raises the film's levels against the substrate's, from where a common vacuum level puts them."}, "search": ["the learned potential PET-MAD, with D3's dispersion, relaxed 64 placings of 2 pairs of endings, and has a work of separation of 1.98 J/m² for this one", "AlF₃(0001) is made neutral by a partly filled outer plane, and ends, before relaxing and in 2 cells of its face, in F, Al at 1.0 Å, F₅ at 2.1 Å", "ZnPdF₆(0001) is made neutral by a partly filled outer plane, and ends, before relaxing and in 2 cells of its face, in Zn, F₆ at 1.2 Å, Pd₂ at 2.3 Å"], "other_endings": ["in the same DFT with AlF₃ ending in F₃, Al₂ at 1.0 Å, F₆ at 2.1 Å, which ranks 1.17 J/m² behind: valence offset +2.32 eV, conduction offset −4.53 eV, dipole −0.60 eV and work of separation 0.85 J/m², with a bare ionisation energy of 14.45 eV for AlF₃ and F–Al nearest across (its joined cell's furthest atom, of F, moved 1.94 Å; less sure, for a field in a slab, states deep in a bare slab's gap, a rearranged joined cell, a rearranged bare slab and the start of a reaction or of mixing)"], "bonding": "shortest distance across 1.84 Å (F–Al, the film's atom first); contacts within 1.17 times their covalent radii and 0.7 Å of both atoms' shortest: F–Al 7.5 per nm² at 1.84–1.91 Å, Zn–F 7.5 per nm² at 1.92–1.93 Å", "structure": {"cell_A": [[-2.398, 4.153, 0.0], [-7.193, -4.153, 0.0], [0.0, 0.0, 51.2]], "symbols": "F Al F F F F F Al Al F F F F F F Al Al F F F F F F Al Al F F F F F F Al Al F F F F F F Al Al F F F F F F Al Al F F F F F F Al Al F F F F F F Al Al F F F F F Al F Zn F F F F F F Pd Pd F F F F F F Zn Zn F F F F F F Pd Pd F F F F F F Zn Zn F F F F F F Pd Pd F F F F F F Zn Zn F F F F F F Pd Pd F F F F F F Zn", "substrate_atoms": 72, "positions_from_the_learned_potential_A": [[-2.37, 1.57, 6.76], [-2.34, 1.44, 8.38], [-3.86, 1.64, 9.15], [-1.7, 0.05, 9.14], [-3.75, -1.42, 9.11], [-6.4, -2.19, 9.04], [-8.69, -1.43, 9.18], [-2.48, -1.36, 10.18], [-7.21, -1.46, 10.28], [-3.3, -0.19, 11.3], [-5.31, 1.41, 11.26], [-3.36, 3.02, 11.23], [-8.12, -0.23, 11.21], [-7.75, -2.79, 11.29], [-5.76, -1.04, 11.22], [-4.79, 0.04, 12.29], [-2.41, 4.12, 12.3], [-1.44, 0.24, 13.36], [-1.88, 2.75, 13.31], [-3.85, 1.14, 13.36], [-6.24, 0.28, 13.34], [-4.33, -1.38, 13.32], [-6.24, -3.06, 13.32], [-2.4, 1.38, 14.38], [-7.19, 1.38, 14.38], [-3.35, 2.5, 15.42], [-2.88, -0.0, 15.42], [-0.96, 1.66, 15.42], [-5.75, -1.66, 15.42], [-7.68, -0.0, 15.42], [-5.75, 1.66, 15.42], [-4.8, 2.77, 16.46], [-7.19, -1.38, 16.46], [-8.63, -1.11, 17.5], [-6.71, -2.77, 17.5], [-1.44, -0.27, 17.5], [-3.84, -1.11, 17.5], [-4.31, 1.38, 17.5], [-6.24, -0.27, 17.5], [-2.4, 4.15, 18.54], [-4.8, -0.0, 18.54], [-0.96, 1.11, 19.58], [-2.88, 2.77, 19.58], [-8.15, 0.27, 19.58], [-5.75, 1.11, 19.58], [-5.28, -1.38, 19.58], [-3.35, 0.27, 19.58], [-2.4, 1.38, 20.62], [-7.19, 1.38, 20.62], [-6.24, -2.49, 21.65], [-6.74, -0.02, 21.65], [-8.63, -1.65, 21.64], [-3.85, 1.67, 21.65], [-1.88, -0.02, 21.62], [-3.82, -1.65, 21.65], [-7.2, -1.4, 22.74], [-2.4, -1.36, 22.73], [-8.16, -0.29, 23.76], [-7.72, -2.81, 23.72], [-5.7, -1.12, 23.67], [-3.34, -0.17, 23.67], [-5.28, 1.39, 23.75], [-3.36, 3.03, 23.79], [-0.01, -0.0, 24.84], [-4.77, -0.01, 24.8], [-6.16, 0.05, 25.86], [-6.35, -2.97, 25.77], [-1.49, 0.22, 25.9], [-1.88, 2.74, 25.86], [-4.06, -1.33, 25.71], [-2.42, 1.37, 26.89], [-3.88, 1.2, 25.89], [-6.3, 0.15, 43.53], [-9.44, 0.03, 44.32], [-7.21, -1.32, 44.37], [-2.3, 1.53, 44.23], [-4.51, 0.21, 44.35], [-2.18, -1.1, 44.31], [-4.46, -2.38, 44.44], [-8.74, -1.29, 43.21], [-3.68, -1.09, 43.25], [-7.85, -2.57, 42.0], [-3.04, 2.94, 42.01], [-7.82, 0.18, 42.15], [-5.42, 1.58, 42.15], [-5.39, -1.15, 42.17], [-2.99, 0.16, 41.98], [-6.26, -2.59, 40.85], [-3.82, 1.57, 40.82], [-2.22, 1.52, 39.69], [-7.08, -3.97, 39.69], [-2.2, -1.16, 39.7], [-4.62, -2.63, 39.69], [-4.68, 0.19, 39.69], [-7.0, -1.16, 39.7], [-1.44, 0.18, 38.56], [-6.23, 0.18, 38.56], [-3.05, 3.0, 37.43], [-2.98, 0.18, 37.42], [-7.86, -2.63, 37.42], [-5.45, -1.16, 37.43], [-7.78, 0.18, 37.42], [-5.46, 1.53, 37.42], [-8.63, -1.2, 36.25], [-3.84, -1.2, 36.25], [-2.22, -1.25, 35.07], [-2.28, 1.57, 35.07], [-4.6, 0.23, 35.07], [-7.02, -1.25, 35.07], [-4.68, -2.58, 35.07], [-7.0, -3.93, 35.07], [-3.83, 1.57, 33.94], [-6.23, -2.58, 33.94], [-3.05, 0.23, 32.81], [-5.38, 1.57, 32.8], [-3.07, 2.91, 32.8], [-7.85, 0.23, 32.81], [-7.78, -2.59, 32.8], [-5.46, -1.24, 32.8], [-1.44, 0.17, 31.66], [-6.23, 0.18, 31.64], [-4.62, 0.19, 30.44], [-2.26, -1.16, 30.44], [-4.58, -2.49, 30.46], [-7.02, -4.05, 30.42], [-7.14, -1.16, 30.42], [-2.24, 1.56, 30.45], [-3.83, -1.18, 29.32], [-8.7, -1.26, 29.29], [-5.56, 1.59, 28.19], [-5.38, -1.29, 28.19], [-3.01, 0.13, 28.06], [-8.08, -2.6, 28.0], [-3.04, 2.68, 28.08], [-7.99, 0.08, 28.13], [-7.15, 1.4, 26.87]], "relaxed_positions_A": [[-2.37, 1.57, 6.76], [-2.34, 1.44, 8.38], [-3.86, 1.64, 9.15], [-1.7, 0.05, 9.14], [-3.75, -1.42, 9.11], [-6.4, -2.19, 9.04], [-8.69, -1.43, 9.18], [-2.48, -1.36, 10.18], [-7.21, -1.46, 10.28], [-3.3, -0.19, 11.3], [-5.31, 1.41, 11.26], [-3.36, 3.02, 11.23], [-8.12, -0.23, 11.21], [-7.75, -2.79, 11.29], [-5.76, -1.04, 11.22], [-4.79, 0.04, 12.29], [-2.41, 4.12, 12.3], [-1.44, 0.24, 13.36], [-1.88, 2.75, 13.31], [-3.85, 1.14, 13.36], [-6.24, 0.28, 13.34], [-4.33, -1.38, 13.32], [-6.24, -3.06, 13.32], [-2.4, 1.38, 14.38], [-7.19, 1.38, 14.38], [-3.35, 2.5, 15.42], [-2.88, 0.0, 15.42], [-0.96, 1.66, 15.42], [-5.75, -1.66, 15.42], [-7.68, 0.0, 15.42], [-5.75, 1.66, 15.42], [-4.8, 2.77, 16.46], [-7.19, -1.38, 16.46], [-8.63, -1.11, 17.5], [-6.71, -2.77, 17.5], [-1.44, -0.27, 17.5], [-3.84, -1.11, 17.5], [-4.31, 1.38, 17.5], [-6.24, -0.27, 17.5], [-2.4, 4.15, 18.54], [-4.8, 0.0, 18.54], [-0.96, 1.11, 19.58], [-2.88, 2.77, 19.58], [-8.15, 0.27, 19.58], [-5.75, 1.11, 19.58], [-5.28, -1.38, 19.58], [-3.35, 0.27, 19.58], [-2.4, 1.38, 20.62], [-7.19, 1.38, 20.62], [-6.24, -2.51, 21.66], [-6.71, 0.0, 21.67], [-8.64, -1.65, 21.67], [-3.84, 1.65, 21.68], [-1.9, -0.01, 21.65], [-3.84, -1.66, 21.66], [-7.19, -1.39, 22.71], [-2.4, -1.38, 22.71], [-8.14, -0.28, 23.77], [-7.73, -2.79, 23.72], [-5.71, -1.14, 23.71], [-3.33, -0.2, 23.7], [-5.29, 1.39, 23.76], [-3.36, 3.02, 23.78], [-0.01, 0.0, 24.78], [-4.77, -0.01, 24.78], [-6.17, 0.06, 25.85], [-6.41, -2.98, 25.81], [-1.49, 0.2, 25.9], [-1.88, 2.76, 25.85], [-4.06, -1.3, 25.75], [-2.41, 1.37, 26.84], [-3.88, 1.21, 25.9], [-6.3, 0.15, 43.47], [-9.45, 0.04, 44.26], [-7.21, -1.32, 44.31], [-2.3, 1.54, 44.17], [-4.51, 0.22, 44.29], [-2.18, -1.1, 44.25], [-4.46, -2.38, 44.38], [-8.75, -1.29, 43.15], [-3.68, -1.09, 43.19], [-7.85, -2.57, 41.95], [-3.04, 2.95, 41.95], [-7.82, 0.19, 42.1], [-5.42, 1.58, 42.09], [-5.39, -1.14, 42.11], [-3.0, 0.17, 41.92], [-6.26, -2.59, 40.79], [-3.82, 1.58, 40.76], [-2.22, 1.53, 39.63], [-7.08, -3.96, 39.63], [-2.21, -1.15, 39.64], [-4.62, -2.62, 39.63], [-4.68, 0.19, 39.63], [-7.0, -1.15, 39.64], [-1.44, 0.19, 38.5], [-6.23, 0.19, 38.5], [-3.06, 3.0, 37.37], [-2.99, 0.19, 37.36], [-7.86, -2.62, 37.36], [-5.45, -1.15, 37.37], [-7.78, 0.19, 37.36], [-5.46, 1.53, 37.36], [-8.63, -1.2, 36.19], [-3.84, -1.2, 36.19], [-2.22, -1.24, 35.01], [-2.29, 1.58, 35.01], [-4.6, 0.23, 35.02], [-7.02, -1.24, 35.01], [-4.68, -2.58, 35.01], [-7.0, -3.92, 35.02], [-3.84, 1.57, 33.88], [-6.23, -2.58, 33.88], [-3.06, 0.23, 32.75], [-5.38, 1.57, 32.74], [-3.07, 2.92, 32.74], [-7.85, 0.23, 32.75], [-7.78, -2.58, 32.74], [-5.46, -1.24, 32.74], [-1.44, 0.18, 31.58], [-6.23, 0.19, 31.56], [-4.61, 0.2, 30.41], [-2.27, -1.17, 30.38], [-4.62, -2.47, 30.43], [-7.01, -4.01, 30.38], [-7.13, -1.16, 30.37], [-2.24, 1.58, 30.42], [-3.84, -1.17, 29.28], [-8.69, -1.23, 29.25], [-5.57, 1.6, 28.16], [-5.38, -1.29, 28.18], [-3.02, 0.15, 28.07], [-8.1, -2.59, 28.0], [-3.03, 2.69, 28.07], [-7.95, 0.1, 28.13], [-7.17, 1.4, 26.8]], "largest_force_eV_per_A": 0.09}, "notes_on_the_results": {"warnings": ["AlF₃'s bare levels, and so the dipole, are those of its partly filled plane, and may be far from a real surface's. So may the line-up, where the crystals hardly bond.", "Alone, the slab of ZnPdF₆ has states deep in its gap, as a face that isn't fully reconstructed does. Its bare levels, the dipole and the work may therefore be far from a real surface's, and so may the line-up where the crystals hardly bond.", "The joined cell has rearranged, moving an atom of F in AlF₃ by 2.4 Å and an atom of Zn in ZnPdF₆ by 1.5 Å, and another search could end elsewhere.", "The crystals have begun to react or mix, and the values include that. These atoms have lost at least half of their shortest bonds to their own crystal, and are bonded to the other: 1 F of AlF₃ (from Al to Zn) and 1 F of ZnPdF₆ (from Zn to Al).", "Alone, the slab of AlF₃ has rearranged, moving an atom of F by 1.5 Å. Its bare levels are that slab's, and the work is measured against it.", "Alone, the slab of ZnPdF₆ has rearranged, moving an atom of Zn by 1.9 Å. Its bare levels are that slab's, and the work is measured against it."]}, "run_times": ["structure search with the learned potential PET-MAD and D3 (136 atoms): 569 s on 16 vCPUs (Intel Xeon).", "r²SCAN+rVV10 potentials and edges of a bulk crystal in our DFT code, 2 runs (8 atoms): 8 to 9 s each on 16 vCPUs (AMD EPYC).", "HSE06 band edges of a bulk crystal in our DFT code, 2 runs (8 atoms): 10 to 15 s each on 16 vCPUs (AMD EPYC, Intel Xeon).", "r²SCAN+rVV10 relaxation of a slab in our DFT code, 5 runs (64 to 136 atoms): 48 to 565 s each on 16 vCPUs (AMD EPYC, Intel Xeon).", "r²SCAN+rVV10 single point of a slab in our DFT code, 5 runs (64 to 136 atoms): 61 to 376 s each on 16 vCPUs (Intel Xeon)."]}